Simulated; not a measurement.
{"series": "Adsorption of the methylchlorosilanes on β-Si₃N₄(0001) with 6.0 OH and 6.0 NH per nm²", "what_changes": "the number of Cl", "about": "These values are gathered from the members' own records, and the series may have further members that aren't given here. A pair of members is compared in the methods that have both. The methods disagree on it if two put it in opposite orders, each by more than any stated margin, and it's otherwise too close to tell if one is within that margin. Signs are counted likewise. A percentage is null where the mean size is within the margin. Agreement between methods doesn't show that they're right.", "quantities": [{"quantity": "adsorption energy, in eV", "methods_and_checks": ["Plane-wave PAW DFT, with one adsorbate in a periodic slab's cell. A learned potential proposed the poses, r²SCAN+rVV10 relaxed the best, and the other functionals took its lowest structure, which they relaxed again on metals and left as it was elsewhere, so another form may be lower in them. Each value is for the lowest structure found in which the adsorbate stays whole, counted from the clean slab and the free adsorbate, and is negative for binding. A member that reacted in every start, or in effect in its lowest structure, is missing. Reactions weren't searched for and no barrier was calculated, so a member with no remark on a lower product may be only metastable too. Members can also differ in their cell, as each one's coverage shows, and unlike surfaces in their slab's thickness and in how fully they're ended."], "members": [{"member": "SiMe4", "note": "0.7 per nm²; no bond to the surface; counted from a metastable form of the clean slab; its class is unchecked against measurements", "r²SCAN+rVV10": -0.38, "rev-vdW-DF2": -0.31, "RPBE-D3": -0.38, "HSE06-D3": -0.43, "ωB97M-V": -0.42}, {"member": "SiMe3Cl", "note": "0.7 per nm²; hydrogen-bonded; counted from a metastable form of the clean slab; its class is unchecked against measurements", "r²SCAN+rVV10": -0.46, "rev-vdW-DF2": -0.4, "RPBE-D3": -0.41, "HSE06-D3": -0.51, "ωB97M-V": -0.51}, {"member": "SiCl4", "note": "0.7 per nm²; no bond to the surface; counted from a metastable form of the clean slab; its class is unchecked against measurements", "r²SCAN+rVV10": -0.41, "rev-vdW-DF2": -0.34, "RPBE-D3": -0.37, "HSE06-D3": -0.48, "ωB97M-V": -0.45}], "agreement": {"margin": 0.05, "all methods": {"on_each_member's_sign": {"agree": 3, "disagree": 0}, "on_each_pair's_order": {"agree": 0, "disagree": 0, "too_close_to_tell": 3}}, "rev-vdW-DF2 against r²SCAN+rVV10": {"on_each_member's_sign": {"agree": 3, "disagree": 0}, "on_each_pair's_order": {"agree": 1, "disagree": 0, "too_close_to_tell": 2}, "mean_difference": 0.0667, "mean_absolute_difference_as_percent_of_the_mean_size": 16.0, "mean_absolute_difference_in_changes_between_members_as_percent_of_their_mean_size": 12.5}, "RPBE-D3 against r²SCAN+rVV10": {"on_each_member's_sign": {"agree": 3, "disagree": 0}, "on_each_pair's_order": {"agree": 0, "disagree": 0, "too_close_to_tell": 3}, "mean_difference": 0.03, "mean_absolute_difference_as_percent_of_the_mean_size": 7.2, "mean_absolute_difference_in_changes_between_members_as_percent_of_their_mean_size": 62.5}, "HSE06-D3 against r²SCAN+rVV10": {"on_each_member's_sign": {"agree": 3, "disagree": 0}, "on_each_pair's_order": {"agree": 1, "disagree": 0, "too_close_to_tell": 2}, "mean_difference": -0.0567, "mean_absolute_difference_as_percent_of_the_mean_size": 13.6, "mean_absolute_difference_in_changes_between_members_as_percent_of_their_mean_size": 25.0}, "ωB97M-V against r²SCAN+rVV10": {"on_each_member's_sign": {"agree": 3, "disagree": 0}, "on_each_pair's_order": {"agree": 1, "disagree": 0, "too_close_to_tell": 2}, "mean_difference": -0.0433, "mean_absolute_difference_as_percent_of_the_mean_size": 10.4, "mean_absolute_difference_in_changes_between_members_as_percent_of_their_mean_size": 12.5}}}]}